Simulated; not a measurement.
{"property": "cleavage with guests", "host": "Mo", "host_structure": "bcc", "plane": "(1 0 0)", "guest": "F between sites", "coverage": "2.52 per nm², which is 1 in 4 of the plane's own cells", "series": ["The cleavage of bcc Mo on (1 0 0), with guests between sites, 1 in 4 cells", "The cleavage of bcc Mo on (1 0 0), with F between sites"], "definition": "The guests lie in an ordered sheet at the cut. The work of separation is the energy to part the crystal at a cut, per unit area, and so is the sum of the two new faces' energies. The rigid one moves the two sides apart with no atom relaxed, and the traction is its slope with the opening. The relaxed work's change for each guest is the guest's energy on the new face less that in the crystal, which is the segregation energy in Rice and Wang's theory of embrittlement. A negative one weakens the crystal. The number of guests is fixed, as in a fast fracture, and every cell is neutral. The relaxed work takes them from their lowest form in the crystal to their lowest on a face, and the rigid one parts the crystal as it has relaxed around them. The rigid values are those of one cut. The cut one layer further along, or one that leaves the guests on the other half, can be weaker. Other defects of the same atoms in the crystal, such as a guest on a host atom's site, with that atom pushed out, weren't searched, and may be lower. The z axis is the plane's normal, so a slab's upper face is (1 0 0).", "method": "r²SCAN in VASP 6.6.1 (a patched build), on 40 sites that are 15.8 Å thick, in a cell of 6.30 × 6.30 Å, with about 12.5 Å of vacuum once they're apart. The learned potential PET-MAD ranked the plane's cuts, of which r²SCAN's lowest was taken, and searched the clean faces for a reconstruction in this cell. It then relaxed the guest from a grid over the faces and from just under them, and from the crystal's empty spheres near the cut, in 154 relaxations. r²SCAN relaxed the lowest forms, and every value and structure here is DFT's. In the crystal the plane's lattice and the cell's lean were held, and its height relaxed on the coarser mesh, so the traction at no opening isn't quite zero. The guest was given no moment of its own in its relaxations. In the guest's relaxations, the host's own atoms were given moments only on a face whose clean form has some. Proposed forms in which a layer peels off, or a whole dense plane of a clean face slides onto other sites, were left out, since in a metastable crystal they begin another phase. The slab's middle, with 8 of its atoms, was held as in the crystal. The rest was relaxed on 18 k-points, and the energy is on 49 k-points, with Methfessel–Paxton smearing of 0.16 eV and, where its faces differ, a dipole correction. A relaxation had that only if the slab has a gap and its two vacuum levels differ by over 1 eV. The closed cell has the same points in the plane, and its cut was opened by lengthening its third vector, with fewer points along that as it opens, which can move the curve's tail by up to 3% of the work. All values are from plane waves to 600 eV and the PAW datasets Mo_sv_GW and F_GW_new. Stresses were corrected for the basis's Pulay stress. Moments, parallel on each face, were tried on any d elements among the atoms that lose bonds. A magnetic state is given if it's over 4 meV lower, so where moments are just setting in, a traction can be too high by a few per cent of the peak. PBEsol, RPBE and r²SCAN+rVV10 repeated the key energies, and the traction at r²SCAN's peak, as single points on its structures, strained to their own lattices, but for r²SCAN+rVV10, which is on r²SCAN's. The other functionals had the starting moments of r²SCAN's magnetic states, and tried no others. Bader's charges are from critic2. Neighbours are listed out to 3.33 Å, or to 1.22 times the nearest one's distance if that is more, and gaps are those on the k-mesh. There is no spin–orbit coupling, zero-point motion or temperature.", "known_errors": "Values of this sort haven't been checked against measurements. In a few tests, a finer k-mesh, a thicker slab or single points in a second code, our DFT code, moved a guest's change in the relaxed work by about 0.01 eV, or under 1% of its cell's work. A harder search of 9 random cases moved none by over 0.01 eV. Those forms are included, but a face, or a guest on a site, may have a lower one too. The changes in the rigid work and the traction depend far more on the guest's form, and on how it lies to the cut: with N in AlN, two equally low forms give the first as 0.0 and −1.0 eV. ", "doubts": ["Some of these results are doubtful; see the notes after them."], "change_in_the_relaxed_work_eV_per_guest": {"r2SCAN": -5.99, "PBEsol": -5.97, "RPBE": -6.07, "r2SCAN+rVV10": -5.97}, "agreement_on_that_change": "The methods agree on the sign. They span 0.1 eV, or 2% of their mean size.", "change_in_the_relaxed_work_percent": {"r2SCAN": -35.5, "PBEsol": -34.5, "RPBE": -40.5, "r2SCAN+rVV10": -32.2}, "change_in_the_rigid_work_eV_per_guest": {"r2SCAN": -5.55, "PBEsol": -5.5, "RPBE": -5.54, "r2SCAN+rVV10": -5.56}, "change_in_the_peak_traction_percent": {"r2SCAN": -28.4, "PBEsol": -26.9, "RPBE": -31.0, "r2SCAN+rVV10": -27.1}, "agreement_on_the_traction's_change": "The methods agree on the sign. They span 4.1 percentage points, or 14% of their mean size.", "relaxed_work_of_separation_J_per_m2": {"with_guests": {"r2SCAN": 4.39, "PBEsol": 4.64, "RPBE": 3.54, "r2SCAN+rVV10": 5.08}, "clean": {"r2SCAN": 6.81, "PBEsol": 7.08, "RPBE": 5.96, "r2SCAN+rVV10": 7.48}}, "peak_traction_GPa": {"with_guests": {"r2SCAN": 30.7, "PBEsol": 30.9, "RPBE": 25.6, "r2SCAN+rVV10": 32.5}, "clean": {"r2SCAN": 42.9, "PBEsol": 42.2, "RPBE": 37.1, "r2SCAN+rVV10": 44.6}}, "cut": {"bonds_broken_in_the_cell": "16 Mo–Mo of 2.73 Å, 8 Mo–Mo of 3.15 Å", "outermost_atoms": "4 Mo on both faces", "gap_between_its_atomic_planes_ang": 1.58}, "perfect_crystal_r2SCAN": {"space_group": "Im-3m (229)", "conventional_cell_to_which_the_indices_refer": {"a_ang": 3.151}, "atoms": [{"element": "Mo", "neighbours_ang": "8 Mo at 2.729, 6 Mo at 3.151", "bader_charge_e": 0.0}]}, "guest_in_the_crystal_r2SCAN": {"distance_from_the_cut's_middle_ang": 0.0, "neighbours_ang": "4 Mo at 2.023, 4 Mo at 2.950", "bader_charge_e": -0.82, "expansion_along_the_normal_ang": 0.22, "starts_on_the_coarser_mesh": [{"start": "one of the search's", "energy_eV": 0.07, "distance_from_the_cut's_middle_ang": 0.81, "neighbours_ang": "2 Mo at 2.019, 2 Mo at 2.058, 2 Mo at 2.689, 2 Mo at 3.062"}, {"start": "one of the search's", "ended": "as the one given"}, {"start": "a shake of the best", "energy_eV": 0.0}], "structure": {"cell_ang": [[6.303, 0.0, 0.0], [0.0, 6.303, 0.0], [0.0, 0.0, 15.98]], "atoms_ang": ["Mo 1.561 -1.566 0.814", "Mo 3.108 -3.142 2.451", "Mo 4.713 -4.721 4.065", "Mo 6.291 -6.293 5.605", "Mo 7.864 -7.872 7.202", "Mo 9.436 -9.444 8.759", "Mo 11.015 -11.018 10.356", "Mo 12.588 -12.596 11.896", "Mo 14.167 -14.200 13.510", "Mo 15.742 -15.747 15.147", "Mo 1.561 1.586 0.814", "Mo 3.117 0.010 2.472", "Mo 4.713 -1.562 4.065", "Mo 6.293 -3.142 5.598", "Mo 7.864 -4.714 7.202", "Mo 9.439 -6.293 8.751", "Mo 11.015 -7.871 10.356", "Mo 12.586 -9.444 11.916", "Mo 14.167 -10.991 13.510", "Mo 15.569 -12.596 14.954", "Mo 4.713 -1.739 1.006", "Mo 6.317 -3.142 2.451", "Mo 7.864 -4.722 4.045", "Mo 9.437 -6.293 5.605", "Mo 11.015 -7.869 7.210", "Mo 12.595 -9.444 8.759", "Mo 14.167 -11.015 10.363", "Mo 15.746 -12.596 11.896", "Mo 17.318 -14.191 13.489", "Mo 18.894 -15.747 15.147", "Mo 4.713 1.759 1.006", "Mo 6.308 0.010 2.472", "Mo 7.864 -1.561 4.045", "Mo 9.434 -3.142 5.598", "Mo 11.015 -4.717 7.210", "Mo 12.591 -6.293 8.751", "Mo 14.167 -7.874 10.363", "Mo 15.747 -9.444 11.916", "Mo 17.318 -11.000 13.489", "Mo 19.067 -12.596 14.954", "F 4.713 -6.293 15.970"]}}, "guest_on_a_face_r2SCAN": {"face": "upper", "height_over_the_host's_outermost_atom_ang": 1.69, "neighbours_ang": "2 Mo at 2.137", "bader_charge_e": -0.74, "work_function_eV": {"upper_face": 4.41, "lower_face": 3.97}, "starts_on_the_coarser_mesh": [{"start": "one of the search's", "ended": "as the one given"}, {"start": "one of the search's", "energy_eV": 0.11, "face": "upper", "height_over_the_host's_outermost_atom_ang": 1.9, "neighbours_ang": "1 Mo at 1.907"}, {"start": "one of the search's", "energy_eV": 0.11, "face": "upper", "height_over_the_host's_outermost_atom_ang": 1.9, "neighbours_ang": "1 Mo at 1.908"}, {"start": "a shake of the best", "energy_eV": 0.0}], "structure": {"cell_ang": [[6.303, 0.0, 0.0], [0.0, 6.303, 0.0], [0.0, 0.0, 26.7]], "atoms_ang": ["Mo 1.754 -1.406 6.361", "Mo 3.142 -3.161 7.792", "Mo 4.730 -4.723 9.409", "Mo 6.303 -6.302 10.958", "Mo 7.879 -7.878 12.553", "Mo 9.455 -9.453 14.128", "Mo 11.029 -11.030 15.724", "Mo 12.604 -12.602 17.277", "Mo 14.190 -14.186 18.868", "Mo 15.571 -15.955 20.311", "Mo 1.400 1.404 6.361", "Mo 3.161 0.011 7.792", "Mo 4.724 -1.578 9.408", "Mo 6.304 -3.151 10.958", "Mo 7.879 -4.726 12.553", "Mo 9.455 -6.302 14.128", "Mo 11.031 -7.878 15.720", "Mo 12.608 -9.457 17.277", "Mo 14.156 -11.052 18.904", "Mo 15.944 -12.406 20.311", "Mo 4.550 -1.744 6.361", "Mo 6.313 -3.141 7.793", "Mo 7.876 -4.730 9.409", "Mo 9.454 -6.302 10.959", "Mo 11.030 -7.878 12.553", "Mo 12.606 -9.453 14.128", "Mo 14.183 -11.029 15.724", "Mo 15.759 -12.599 17.267", "Mo 17.325 -14.175 18.868", "Mo 19.049 -15.484 20.398", "Mo 4.904 1.749 6.361", "Mo 6.293 -0.009 7.793", "Mo 7.882 -1.572 9.408", "Mo 9.455 -3.151 10.959", "Mo 11.030 -4.726 12.553", "Mo 12.606 -6.302 14.128", "Mo 14.181 -7.878 15.720", "Mo 15.756 -9.459 17.267", "Mo 17.359 -11.006 18.904", "Mo 18.769 -12.877 20.398", "F 0.001 4.728 22.085"]}}, "clean_slab_r2SCAN": {"work_function_eV": 3.97, "largest_move_from_the_crystal's_sites_ang": 0.27, "gain_over_the_plane's_own_cell_by_reconstructing_J_per_m2": 0.15}, "rigid_opening_with_guests_r2SCAN": {"columns": ["opening_ang", "energy_J_per_m2", "traction_GPa", "largest_moment_muB"], "rows": ["0 | 0.0 | 0.74 | –", "0.25 | 0.311 | 21.7 | –", "0.45 | 0.831 | 28.9 | –", "0.65 | 1.435 | 30.7 | –", "0.9 | 2.181 | 28.7 | –", "1.4 | 3.406 | 20.0 | –", "2.2 | 4.517 | 9.06 | 0.62", "apart | 5.333 | – | 0.72"]}, "rigid_opening_clean_r2SCAN": {"columns": ["opening_ang", "energy_J_per_m2", "traction_GPa", "largest_moment_muB"], "rows": ["0 | 0.0 | -0.46 | –", "0.25 | 0.418 | 31.0 | –", "0.45 | 1.153 | 40.9 | –", "0.65 | 2.0 | 42.9 | –", "0.9 | 3.052 | 40.6 | –", "1.4 | 4.792 | 29.3 | –", "2.2 | 6.391 | 12.4 | 0.62", "apart | 7.573 | – | 0.74"]}, "notes_on_the_results": {"doubts": ["From either of two starts, a single point for PBEsol's value kept under half the moments of the state that it repeats, so it may be another magnetic state's.", "From either of two starts, a single point for RPBE's value kept under half the moments of the state that it repeats, so it may be another magnetic state's.", "r²SCAN gave the host's atoms at the faces moments of up to 0.74 μB, though the crystal isn't a magnet. It tends to overstate metals' magnetism."]}, "run_times": ["r²SCAN relaxation of the crystal, in VASP (1 atoms): 178 s on 16 vCPUs (AMD EPYC).", "a search of cuts and their faces on the learned potential PET-MAD (10 atoms): 68 s on 16 vCPUs (Intel Xeon).", "r²SCAN relaxation of a slab, in VASP (10 atoms): 504 s on 16 vCPUs (AMD EPYC).", "r²SCAN trial of moments, in VASP (10 atoms): 2,384 s on 16 vCPUs (AMD EPYC).", "r²SCAN relaxation of a slab, from a shake, in VASP (10 atoms): 1,091 s on 16 vCPUs (AMD EPYC).", "a search of faces in a wider cell on the learned potential PET-MAD (40 atoms): 252 s on 16 vCPUs (Intel Xeon).", "r²SCAN relaxation of a slab, in VASP, 6 runs (40 to 41 atoms): 1,081 to 21,800 s each on 32 vCPUs (AMD EPYC, Intel Xeon).", "r²SCAN trial of moments, in VASP (40 atoms): 6,161 s on 32 vCPUs (AMD EPYC).", "r²SCAN relaxation of a slab, from a shake, in VASP, 2 runs (40 to 41 atoms): 6,433 to 9,768 s each on 32 vCPUs (AMD EPYC, Intel Xeon).", "a search of a guest's sites on the learned potential PET-MAD (40 atoms): 99 s on 16 vCPUs (AMD EPYC).", "r²SCAN single point of the closed cell, in VASP, 3 runs (40 to 41 atoms): 1,000 to 2,586 s each on 32 vCPUs (AMD EPYC, Intel Xeon).", "r²SCAN single point of a slab, in VASP, 4 runs (40 to 41 atoms): 3,921 to 10,962 s each on 32 vCPUs (AMD EPYC, Intel Xeon).", "r²SCAN single point of a partly opened cut, in VASP, 12 runs (40 to 41 atoms): 1,356 to 15,926 s each on 32 vCPUs (AMD EPYC, Intel Xeon).", "PBEsol relaxation of the crystal, in VASP (1 atoms): 78 s on 16 vCPUs (AMD EPYC).", "PBEsol single point of the closed cell, in VASP, 2 runs (40 to 41 atoms): 855 to 890 s each on 32 vCPUs (Intel Xeon).", "PBEsol single point of a slab, in VASP, 6 runs (40 to 41 atoms): 1,994 to 6,779 s each on 32 vCPUs (AMD EPYC).", "PBEsol single point of a partly opened cut, in VASP, 2 runs (40 to 41 atoms): 907 to 1,762 s each on 32 vCPUs (AMD EPYC, Intel Xeon).", "RPBE relaxation of the crystal, in VASP (1 atoms): 36 s on 16 vCPUs (AMD EPYC).", "RPBE single point of the closed cell, in VASP, 2 runs (40 to 41 atoms): 837 to 942 s each on 32 vCPUs (AMD EPYC, Intel Xeon).", "RPBE single point of a slab, in VASP, 6 runs (40 to 41 atoms): 1,734 to 6,090 s each on 32 vCPUs (AMD EPYC, Intel Xeon).", "RPBE single point of a partly opened cut, in VASP, 2 runs (40 to 41 atoms): 847 to 1,736 s each on 32 vCPUs (AMD EPYC).", "r²SCAN+rVV10 single point of the closed cell, in VASP, 2 runs (40 to 41 atoms): 838 to 1,224 s each on 32 vCPUs (AMD EPYC).", "r²SCAN+rVV10 single point of a slab, in VASP, 4 runs (40 to 41 atoms): 1,966 to 8,822 s each on 32 vCPUs (AMD EPYC, Intel Xeon).", "r²SCAN+rVV10 single point of a partly opened cut, in VASP, 2 runs (40 to 41 atoms): 1,623 to 2,477 s each on 32 vCPUs (AMD EPYC).", "a search of a guest's sites under the faces on the learned potential PET-MAD, 2 runs (40 atoms): 40 to 47 s each on 16 vCPUs (Intel Xeon).", "a search of a guest's sites in the crystal on the learned potential PET-MAD (40 atoms): 124 s on 16 vCPUs (AMD EPYC).", "r²SCAN relaxation of the crystal with its guest, in VASP, 2 runs (41 atoms): 3,575 to 6,286 s each on 32 vCPUs (AMD EPYC).", "r²SCAN relaxation of the crystal with its guest, from a shake, in VASP (41 atoms): 6,431 s on 32 vCPUs (Intel Xeon)."]}